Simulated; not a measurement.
{"property": "nucleation of a metal on a surface: a small cluster, flat against heaped", "metal": "Ni", "atoms": 2, "substrate": "hydroxylated monoclinic HfO₂(-111), with 2.3 terminal OH and 2.3 bridging OH per nm²", "series": ["Ni clusters on hydroxylated monoclinic HfO₂(-111), with 2.3 terminal OH and 2.3 bridging OH per nm², by the number of atoms", "Clusters of 2 atoms on hydroxylated monoclinic HfO₂(-111), with 2.3 terminal OH and 2.3 bridging OH per nm², by the metal", "Clusters of 2 Ni atoms, by the substrate"], "slab": "The slab was cut from the bulk crystal, with 3 trilayers, of which the lowest is held. Water was split on it, at places that were sought with the learned potential PET-MAD and ranked in r²SCAN+rVV10. Its back has the same ending, which is held too. Its cell has 126 atoms. A terminal OH can lean over to bridge two Hf at almost no change of energy, so an adsorbate can move it. On the like face of ZrO₂ every OH is bridging.", "method": "Plane-wave PAW DFT, with a dipole correction, a 2×2 k-mesh and 0.03 eV of Gaussian smearing, from which the energies are extrapolated to none. r²SCAN+rVV10 (cutoff 570 eV) chose the structures. PBEsol (510 eV) and rev-vdW-DF2 (510 eV) relaxed those again wherever they give a value, with no wider search. All are on r²SCAN+rVV10's lattice. HSE06+D3(BJ) (510 eV) gives single points on r²SCAN+rVV10's structures. In the DFT code each final energy had a search for lower electronic states with collinear spins, which doesn't try every magnetic order. There is no spin–orbit, zero-point or thermal term, and no vibrations were calculated. The free atom is in each method's lowest state, which needn't be the real atom's.", "search": "The learned potentials PET-MAD-S v1.6.0 and PET-OMat-S v1.0.0 (with D3) and a third one relaxed 350 random, grown and altered starts, and any that split or came within 4.3 Å of its periodic image was dropped. r²SCAN+rVV10 at 450 eV on a 1×1 k-mesh shifted off Γ began to relax 18 of their low structures, and went on with 13, of which 4 had the full settings. A potential also chose some of the relaxations' steps, but every structure here ends on DFT's own forces (at most 0.06 eV/Å, or 0.08 in the other relaxed methods).", "definitions": "A cluster is heaped if an atom sits on top of others, or stands over 1.2 Å above one and clearly further from the slab, so an upright one counts. Any other is called flat, and can be tilted, puckered or even three-dimensional. Either may be a saddle. One under which a bond of the slab has parted counts apart, as reacted. Reactions, alloying and defects weren't searched for. But for their difference, the energies are of the lower of flat and heaped, and a positive binding is a gain.", "known_errors": "This method missed our own marks against measurements. In r²SCAN+rVV10, dimers' binding on metals had a median error of 47% (0.09 eV; always guessing the measured median gives 34%), too strong in 6 of 14, with the right sign in 10 of 11 changes over 0.1 eV. Lone atoms' binding, nearly all on metals, had a median error of 26% (0.53 eV; always guessing the measured median gives 15%), too strong in 21 of 26, with the right sign in 48 of 62 changes over 0.1 eV. Whether the flat cluster of six is the lower gave the observed wetting in 50 of 59 pairs, and wrongly said 'wets' in 9 and 'does not wet' in 0, while guessing that metals alone are wetted gets 50. No nitride, silica or passivated face was among these. A search of twice the effort from another seed, on 25 random pairs of this sort, ended over 0.1 eV lower for 8 of 129 structures and as much higher for 1 (by at most 1.2 eV, or 11% of that one's binding against free atoms). It found 6 forms that the first hadn't, and missed 3. With a denser mesh (and a metal one layer thicker) or a wider sheet, the binding per atom of 12 clusters of four against free atoms moved by at most 0.09 eV (2%). Heaped less flat moved by at most 0.11 eV (10% of its mean size), but for one case whose new search missed the lowest heap, by 2.0 eV.", "doubts": ["Some of these results are doubtful; see the notes after them."], "energies_eV": {"heaped less flat, for the whole cluster (positive if flat is lower)": {"r²SCAN+rVV10": 1.53, "PBEsol": 1.56, "HSE06+D3(BJ)": 1.3}, "binding per atom, against lone adatoms": {"r²SCAN+rVV10": 0.05, "PBEsol": -0.29, "rev-vdW-DF2": -0.24, "HSE06+D3(BJ)": 0.35}, "binding of the last atom, against a lone adatom": {"r²SCAN+rVV10": 0.09, "PBEsol": -0.58, "rev-vdW-DF2": -0.48, "HSE06+D3(BJ)": 0.7}, "energy per atom over the bulk metal": {"r²SCAN+rVV10": 2.05, "PBEsol": 2.33, "rev-vdW-DF2": 2.13}, "binding per atom, against free atoms": {"r²SCAN+rVV10": 2.8, "PBEsol": 3.13, "rev-vdW-DF2": 2.74, "HSE06+D3(BJ)": 2.36}}, "agreement_on_the_sign": {"heaped less flat, for the whole cluster (positive if flat is lower)": "all 3 methods agree", "binding per atom, against lone adatoms": "the methods disagree"}, "changes_of_form": ["In rev-vdW-DF2 the heaped cluster became flat.", "Of the heaped structures that r²SCAN+rVV10 followed, 7 became flat. So the one that is given may be barely stable, or a saddle."], "structures_in_r²SCAN+rVV10": {"surface_cell_ang": [[11.87, 0.0], [-4.94, 11.03]], "flat": {"shape": "a line", "raised_atoms": 0, "distances_between_neighbours_ang": [2.21], "each_atom's_nearest_in_the_slab_ang": ["O 1.91", "O 1.97, O 2.02"], "heights_over_the_clean_slab's_highest_atom_but_H_ang": [0.59, 0.29], "largest_move_of_a_slab_atom_but_H_ang": 0.27, "bader_charge_e": 0.22, "atoms'_Hirshfeld_moments_muB": [1.1, 0.9], "moment_of_the_cell_muB": 2.0, "highest_filled_and_lowest_empty_level_on_the_mesh_from_the_vacuum_eV": [-4.1, -2.79], "binding_within_the_cluster_lifted_off_and_frozen_eV": 2.03, "binding_of_that_frozen_cluster_to_the_slab_eV": 3.58, "distance_to_its_periodic_image_ang": 10.5, "atoms_from_its_middle_ang": ["Ni 0.28 1.06 0.15", "Ni -0.28 -1.06 -0.15"], "nearest_slab_atoms_ang": ["O 0.16 2.03 -1.49", "O -1.84 -2.24 -0.34", "O 0.37 -2.10 -1.76", "H -2.60 -1.90 0.16", "Hf 1.31 -0.08 -2.02", "Hf -1.70 -1.58 -2.39", "O -0.46 0.03 -3.22"]}, "heaped": {"shape": "a line", "raised_atoms": 1, "distances_between_neighbours_ang": [2.19], "each_atom's_nearest_in_the_slab_ang": ["O 1.99, O 2.01", "H 3.41"], "heights_over_the_clean_slab's_highest_atom_but_H_ang": [0.17, 2.17], "largest_move_of_a_slab_atom_but_H_ang": 0.12, "bader_charge_e": 0.07, "atoms'_Hirshfeld_moments_muB": [0.8, 1.3], "moment_of_the_cell_muB": 2.0, "highest_filled_and_lowest_empty_level_on_the_mesh_from_the_vacuum_eV": [-4.06, -2.75], "binding_within_the_cluster_lifted_off_and_frozen_eV": 2.05, "binding_of_that_frozen_cluster_to_the_slab_eV": 2.02, "distance_to_its_periodic_image_ang": 11.6, "atoms_from_its_middle_ang": ["Ni -0.12 -0.43 -1.00", "Ni 0.12 0.43 1.00"], "nearest_slab_atoms_ang": ["O -0.48 -0.05 -2.92", "O 0.32 -2.38 -1.13", "H 1.09 -2.45 -0.56", "Hf 0.65 -1.91 -3.16", "O -0.28 2.57 -1.82", "Hf -2.51 -0.63 -3.05", "O -1.36 -2.44 -3.15", "Hf 0.80 1.55 -3.38"]}}, "states_in_HSE06+D3(BJ)": {"flat": {"moment_of_the_cell_muB": 2.0, "highest_filled_and_lowest_empty_level_on_the_mesh_from_the_vacuum_eV": [-4.78, -1.91]}, "heaped": {"moment_of_the_cell_muB": 2.0, "highest_filled_and_lowest_empty_level_on_the_mesh_from_the_vacuum_eV": [-4.45, -2.41]}, "clean slab": {"band_edges_from_the_vacuum_on_a_2x2_mesh_through_Gamma_eV": [-7.74, -1.76]}, "D3's_part_of_heaped_less_flat_which_can_jump_with_coordination_eV": 0.1}, "lone_adatom": {"binding_against_the_free_atom_eV": {"r²SCAN+rVV10": 2.76, "PBEsol": 3.42, "rev-vdW-DF2": 2.98, "HSE06+D3(BJ)": 2.01}, "in_r²SCAN+rVV10": {"each_atom's_nearest_in_the_slab_ang": ["O 1.85, O 1.89"], "heights_over_the_clean_slab's_highest_atom_but_H_ang": [-0.11], "largest_move_of_a_slab_atom_but_H_ang": 1.25, "bader_charge_e": 0.19, "atoms'_Hirshfeld_moments_muB": [0.0], "moment_of_the_cell_muB": 0.0, "highest_filled_and_lowest_empty_level_on_the_mesh_from_the_vacuum_eV": [-4.42, -2.06]}}, "free_atom's_unpaired_electrons": {"r²SCAN+rVV10": 2.0, "PBEsol": 2.0, "rev-vdW-DF2": 2.0, "HSE06+D3(BJ)": 2.0}, "bulk_metal_cohesive_energy_eV": {"r²SCAN+rVV10": 4.85, "PBEsol": 5.46, "rev-vdW-DF2": 4.88}, "clean_slab_in_r²SCAN+rVV10": {"band_edges_from_the_vacuum_on_a_2x2_mesh_through_Gamma_eV": [-7.01, -2.15]}, "notes_on_the_results": {"doubts": ["The program questioned the state or energy of the heaped cluster in HSE06+D3(BJ) (lost_charge_order) and the free atom in rev-vdW-DF2 (unconfirmed_state)."]}, "run_times": ["relaxations with a learned potential, and not DFT, 6 runs (127 to 128 atoms): 1 to 15 s each on one shared H100.", "search for a cluster's structures on the learned potential PET-MAD-S v1.6.0, 2 runs (127 to 128 atoms): 479 to 987 s each on 8 vCPUs (AMD EPYC).", "search for a cluster's structures on the learned potential PET-OMat-S v1.0.0, 2 runs (127 to 128 atoms): 202 to 779 s each on 8 vCPUs (AMD EPYC, Intel Xeon).", "r²SCAN+rVV10 points of a first look at a cluster, in the DFT code, 12 runs (127 to 128 atoms): 190 to 719 s each on 8 vCPUs (AMD EPYC, AMD EPYC 9755, Intel Xeon).", "r²SCAN+rVV10 points of a first look at a cluster (first steps chosen on PET-MAD-S v1.6.0, corrected to them), in the DFT code, 9 runs (127 to 128 atoms): 390 to 1,932 s each on 8 vCPUs (AMD EPYC, AMD EPYC 9755, Intel Xeon).", "r²SCAN+rVV10 points of a first look at a cluster (first steps chosen on PET-OMat-S v1.0.0, corrected to them), in the DFT code, 8 runs (127 to 128 atoms): 381 to 1,610 s each on 8 vCPUs (AMD EPYC, AMD EPYC 9755, Intel Xeon).", "r²SCAN+rVV10 points that relax a cluster, in the DFT code, 4 runs (128 atoms): 367 to 4,289 s each on 8 vCPUs (AMD EPYC, Intel Xeon).", "r²SCAN+rVV10 points that relax a cluster (first steps chosen on PET-OMat-S v1.0.0, corrected to them), in the DFT code, 7 runs (127 to 128 atoms): 1,734 to 3,510 s each on 8 vCPUs (AMD EPYC, Intel Xeon).", "r²SCAN+rVV10 points that relax a cluster (first steps chosen on PET-MAD-S v1.6.0, corrected to them), in the DFT code, 5 runs (127 to 128 atoms): 187 to 5,209 s each on 8 vCPUs (AMD EPYC, Intel Xeon).", "r²SCAN+rVV10 points that relax a cluster, with the search for lower states (first steps chosen on PET-OMat-S v1.0.0, corrected to them), in the DFT code, 3 runs (128 atoms): 900 to 6,109 s each on 16 vCPUs (AMD EPYC).", "r²SCAN+rVV10 points that relax a cluster, with the search for lower states, in the DFT code, 2 runs (128 atoms): 1,177 to 2,152 s each on 16 vCPUs (AMD EPYC, Intel Xeon).", "PBEsol points that relax a cluster, with the search for lower states (first steps chosen on PET-OMat-S v1.0.0, corrected to them), in the DFT code, 2 runs (128 atoms): 765 to 1,154 s each on 16 vCPUs (AMD EPYC, Intel Xeon).", "rev-vdW-DF2 points that relax a cluster, with the search for lower states (first steps chosen on PET-OMat-S v1.0.0, corrected to them), in the DFT code, 2 runs (128 atoms): 1,021 to 2,358 s each on 16 vCPUs (AMD EPYC, Intel Xeon).", "HSE06+D3(BJ) single point of a cluster on its slab, with the search for lower states, in the DFT code, 3 runs (127 to 128 atoms): 133 to 625 s each on one H100.", "r²SCAN+rVV10 single points of a cluster lifted off its slab, with the search for lower states, in the DFT code, 2 runs (2 atoms): 721 to 794 s each on 8 vCPUs (Intel Xeon).", "rev-vdW-DF2 points that relax a cluster, with the search for lower states, in the DFT code, 2 runs (128 atoms): 1,184 to 4,612 s each on 16 vCPUs (Intel Xeon).", "r²SCAN+rVV10 relaxation of a clean slab (126 atoms): 1,119 s on 16 vCPUs (Intel Xeon).", "test of whether clusters break a slab's bonds, on the learned potential PET-MAD-S v1.6.0 (130 atoms): 331 s on 4 vCPUs (AMD EPYC).", "test of whether clusters break a slab's bonds, on the learned potential PET-OMat-S v1.0.0 (130 atoms): 247 s on 4 vCPUs (AMD EPYC).", "drawing of a cluster's random starts, 14 runs (127 to 132 atoms): 2 to 4 s each on 4 vCPUs (AMD EPYC, Intel Xeon).", "r²SCAN+rVV10 points that relax a cluster, with the search for lower states (first steps chosen on PET-MAD-S v1.6.0, corrected to them), in the DFT code (127 atoms): 5,391 s on 16 vCPUs (Intel Xeon).", "PBEsol relaxation of a clean slab, 2 runs (126 atoms): 166 to 484 s each on 16 vCPUs (Intel Xeon).", "PBEsol points that relax a cluster, with the search for lower states (first steps chosen on PET-MAD-S v1.6.0, corrected to them), in the DFT code (127 atoms): 370 s on 16 vCPUs (Intel Xeon).", "rev-vdW-DF2 relaxation of a clean slab, 2 runs (126 atoms): 266 to 363 s each on 16 vCPUs (Intel Xeon).", "rev-vdW-DF2 points that relax a cluster, with the search for lower states (first steps chosen on PET-MAD-S v1.6.0, corrected to them), in the DFT code (127 atoms): 304 s on 16 vCPUs (AMD EPYC).", "HSE06+D3(BJ) single point, with no result as it ran out of memory: 3,382 s on 32 vCPUs (AMD EPYC).", "r²SCAN+rVV10 single point of a clean slab, with the search for lower states, in the DFT code (126 atoms): 700 s on 16 vCPUs (Intel Xeon).", "r²SCAN+rVV10 states of a free atom in the DFT code (1 atoms): 123 s on 8 vCPUs (AMD EPYC).", "r²SCAN+rVV10 relaxation of a bulk metal in the DFT code (1 atoms): 11 s on 8 vCPUs (AMD EPYC).", "r²SCAN+rVV10 single point of a clean slab, for its band edges, in the DFT code (126 atoms): 10 s on one H200.", "PBEsol single point of a clean slab, with the search for lower states, in the DFT code (126 atoms): 386 s on 16 vCPUs (Intel Xeon).", "PBEsol states of a free atom in the DFT code (1 atoms): 27 s on 8 vCPUs (AMD EPYC).", "PBEsol relaxation of a bulk metal in the DFT code (1 atoms): 9 s on 8 vCPUs (AMD EPYC).", "rev-vdW-DF2 single point of a clean slab, with the search for lower states, in the DFT code (126 atoms): 333 s on 16 vCPUs (Intel Xeon).", "rev-vdW-DF2 states of a free atom in the DFT code (1 atoms): 324 s on 8 vCPUs (AMD EPYC).", "rev-vdW-DF2 relaxation of a bulk metal in the DFT code (1 atoms): 10 s on 8 vCPUs (AMD EPYC).", "HSE06+D3(BJ) single point of a clean slab, with the search for lower states, in the DFT code (126 atoms): 95 s on one H200.", "HSE06+D3(BJ) states of a free atom in the DFT code (1 atoms): 253 s on 8 vCPUs (AMD EPYC).", "HSE06+D3(BJ) single point of a clean slab, for its band edges, in the DFT code (126 atoms): 20 s on one H200."]}